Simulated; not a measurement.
{"formula": "Rb3B6O10Br", "space_group": "R3m", "property": "orbital make-up of the electronic states", "method": {"name": "r²SCAN, with Löwdin's projections of the states", "program": "our DFT code", "known_error": "In our tests on 61 crystals, our DFT code and VASP agreed within 0.05 eV on a centre and 1 point on a share nine times in ten, but another choice of orbitals often changes a share by 10 to 60% of itself, and typically moves a centre by 0.1 eV, or by 0.3 for an early metal's d and 0.7 for a metal's p."}, "notes": ["Our DFT code projects the states on free atoms' orbitals, made orthogonal by Löwdin's method, and our own script averages over energy, so counts and shares are approximate.", "A shell's centre is the mean energy of the middle 80% of its filled states, over all its element's atoms, and its marks are the means around their 10% and 90% points. Its count includes its share of the bonds, so a formally empty shell has one too.", "What a shell has below the lowest energy that is counted, as in the 2s bands of N, O and F, is left out, so its count can be short.", "Energies are from the valence-band top, and states are counted down to −12 eV, or −17 for Rb 4p. A shell may have gaps between its marks, so its centre is a mean and needn't be a level. Weight in a distant band can pull a mark far out, and the centre too.", "The shares of the highest filled and the lowest empty state are means over any states that are degenerate with them. Those within 0.3 eV can differ, since a flatter band nearby can outweigh that state.", "These states are calculated without spin–orbit coupling, which would split Br 4p and Rb 4p.", "The remaining notes are on the crystal's structure and ground state.", "The gap in r²SCAN is typically 20 to 30% too narrow, by our tests."], "caution": "Some of these results are doubtful; see the notes after them.", "structure": {"cell": {"a": 10.294, "c": 9.058}, "sites": [["Rb", "9b", 0.1522, 0.8478, 0], ["B", "9b", 0.1468, 0.8532, 0.5546], ["B", "9b", 0.2461, 0.7539, 0.3405], ["O", "3a", 0, 0, 0.6777], ["O", "9b", 0.217, 0.783, 0.4909], ["O", "18c", 0.105, 0.438, 0.2606], ["Br", "3a", 0, 0, 0.2284]], "relaxed_in": "r²SCAN", "starting_structure": "a guess, made by putting other elements into another crystal's structure, and relaxing or resizing it with learned potentials"}, "values": {"filled_shells": {"Rb 4p": {"electrons_per_atom": 6.0, "centre_eV": -8.4, "lower_mark_eV": -8.6, "upper_mark_eV": -7.9}, "B 2p": {"electrons_per_atom": 1.1, "centre_eV": -5.57, "lower_mark_eV": -8.1, "upper_mark_eV": -2.7}, "O 2p": {"electrons_per_atom": 4.9, "centre_eV": -3.38, "lower_mark_eV": -7.9, "upper_mark_eV": -0.9}, "Br 4p": {"electrons_per_atom": 5.8, "centre_eV": -0.18, "lower_mark_eV": -0.4, "upper_mark_eV": 0.0}}, "shares_within_0.3_eV_of_the_valence_band_top_percent": {"Br 4p": 94, "O 2p": 2, "the rest": 4}, "shares_within_0.3_eV_of_the_conduction_band_bottom_percent": {"O 2p": 2, "B 2p": 1, "Br 4p": 1, "the rest": 96}, "shares_of_the_highest_filled_state_percent": {"Br 4p": 96, "O 2p": 1, "the rest": 2}, "shares_of_the_lowest_empty_state_percent": {"B 2p": 1, "O 2p": 1, "the rest": 98}}, "ground_state": {"method": "r²SCAN", "program": "our DFT code", "energy_above_hull_meV_per_atom": 4, "magnetic_order": "none"}, "notes_on_the_results": {"notes": ["The highest energy at which Rb 4p holds most of the states is −8.20 eV, with no empty range between that and the next filled states.", "The rest of the states lies in shells that aren't named, such as most elements' outer s, or in no orbital, as between the atoms. At the conduction-band bottom it is so large that the named shells are a poor description. Most metals' empty p shells aren't projected on, so their neighbours' counts and shares take in part of that weight."]}, "run_times": {"this_property": ["Our DFT code, r²SCAN single point with density of states (20 atoms, 4×4×4 k-mesh, 9×9×9 k-mesh for the density of states): 24 s on 16 vCPUs (Intel Xeon)."]}}